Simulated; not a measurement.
{"material": "Pnma MgB₄(101) on Cmce Ba₅Sb₄(001)", "family": "junctions of semiconductors and insulators", "design": {"substrate": "Ba5Sb4", "film": "MgB4", "fit": 1}, "method": "One abrupt interface between two stoichiometric slabs in vacuum, at 0 K, with the film strained to the substrate. Indices are on the axes of each space group's standard setting. Each crystal was relaxed beforehand in r²SCAN+rVV10 in VASP. The learned potential PET-MAD ranked its faces and endings, and with D3 chose the arrangement, and but for magnetic metals and some other magnets set the film's thinning and inner displacements and each slab's far face, which DFT holds as they are. r²SCAN+rVV10 in our DFT code (PAW, 480 eV, dipole correction) relaxed up to 6 Å on each side of the interface, and the same atoms of each slab alone, for up to three pairs of endings. The values are those of the pair with the highest work of separation less the cost of its two cuts, which is the potential's less what the bare slabs gain in DFT. Band edges are those of the unstrained bulk crystals in HSE06, plus any spin–orbit shift from r²SCAN in VASP, lined up by the atoms' potentials in each slab's middle, and followed to the interface along any field there.", "check_against_measurements": {"summary": "The valence offsets were compared with published measurements on 103 pairs, whatever face was measured, and the conduction offsets on 40, many of them derived from measured gaps. They were 0.91 and 0.93 eV off (root mean square). Half of the valence offsets were within 0.38 eV, but 19 missed by over 1 eV, and the worst by 3.9 eV. Sorted afterwards, those with a face that is said to be made neutral by a partly filled plane, or with a warning of a field, did no better than predicting no change, and those with a gap of over 6 eV were about 1.2 eV off. The work and the dipole are unchecked. About a fifth of the library was added after this comparison: most of its magnets, ordered alloys and semimetals, every crystal of over 24 atoms, and those with Pr, Nd or a noble gas.", "properties": {"valence offset": {"bar": "missed, with a mean error in a change of 0.92 eV, against a bar of 0.35 and 1.76 for predicting no change", "least_change_taken_as_resolved": "0.95 eV"}, "conduction offset": {"bar": "missed, with a mean error in a change of 0.70 eV, against a bar of 0.35 and 1.42 for predicting no change", "least_change_taken_as_resolved": "0.95 eV"}}}, "known_limit": "Our DFT code often warns that a k-mesh, which is shifted off Γ, lacks the crystal's symmetry. For 107 bulk crystals with that warning, the HSE06 gaps were within 0.1 eV of VASP's. Its effect on the slabs is untested.", "warnings": ["Nothing tests how far the two crystals would react in time, or whether this interface could be grown. Other faces, endings or oxygen contents can give very different values."], "caution": "Some of these results are doubtful; see the notes after them.", "substrate": {"formula": "Ba5Sb4", "space_group": "Cmce", "lattice_lengths_A": [17.812, 9.064, 9.107], "face": "(001)", "cells_in_the_ending": 1, "outer_planes_before_relaxing": "Ba₂, Sb at 0.5 Å, BaSb₂ at 1.5 Å, Sb at 2.5 Å", "on_the_relaxed_bare_face": "each element's outermost atom lies at a depth of 0.0 Å for Ba and 0.5 Å for Sb", "hse06_gap_eV": 0.71, "r2scan_rvv10_gap_without_spin_orbit_coupling_eV": 0.46, "spin_orbit_coupling_included": true, "bare_ionisation_energy_eV": 2.47, "bare_electron_affinity_eV": 1.76}, "film": {"formula": "MgB4", "space_group": "Pnma", "lattice_lengths_A": [5.467, 4.377, 7.393], "face": "(101)", "cells_in_the_ending": 1, "outer_planes_before_relaxing": "MgB, Mg at 0.5 Å, B₃ at 1.0 Å, B₄ at 1.5 Å", "on_the_relaxed_bare_face": "each element's outermost atom lies at a depth of 0.0 Å for Mg and 0.3 Å for B", "note": "The lattice lengths are the unstrained crystal's, and the bare levels the strained film's.", "hse06_gap_eV": 0.67, "r2scan_rvv10_gap_without_spin_orbit_coupling_eV": 0.44, "spin_orbit_coupling_included": false, "bare_ionisation_energy_eV": 2.83, "bare_electron_affinity_eV": 2.16}, "fit": "2 cells of MgB₄(101) on 1 of Ba₅Sb₄(001), with [010] along [010], in 80.7 Å² and 245 atoms; the film is strained by +3.5% and −3.1% in the plane and +0.5% along its normal", "values": {"valence_offset_eV": 0.54, "conduction_offset_eV": 0.5, "work_of_separation_J_per_m2": 1.26, "shortest_distance_across_A": 2.38, "interface_dipole_eV": 0.91, "alignment": "staggered (type II), with the lower conduction edge in Ba₅Sb₄ and the higher valence edge in MgB₄"}, "standard_errors": {"valence_offset_eV": 0.2, "conduction_offset_eV": 0.2, "interface_dipole_eV": 0.2}, "definitions": {"valence_offset_eV": "The film's valence edge less the substrate's.", "conduction_offset_eV": "The film's conduction edge less the substrate's.", "work_of_separation_J_per_m2": "The energy to part the interface into two relaxed slabs, with the film still strained.", "shortest_distance_across_A": "The shortest distance between an atom of the substrate and one of the film.", "interface_dipole_eV": "How far joining raises the film's levels against the substrate's, from where a common vacuum level puts them.", "standard_errors": "Rough allowances for tied endings, a field in a slab, charge in r²SCAN's bands or a semimetal's gap on the k-mesh. They aren't statistical, and leave out the method's own error."}, "search": ["the learned potential PET-MAD, with D3's dispersion, relaxed 32 placings, and has a work of separation of 1.41 J/m² for this one", "Ba₅Sb₄ ends, before relaxing and in one cell of its face, in Ba₂, Sb at 0.5 Å, BaSb₂ at 1.5 Å, Sb at 2.5 Å", "MgB₄ ends, before relaxing and in one cell of its face, in MgB, Mg at 0.5 Å, B₃ at 1.0 Å, B₄ at 1.5 Å"], "other_endings": [], "bonding": "shortest distance across 2.38 Å (B–Sb, the film's atom first); contacts within 1.17 times their covalent radii and 0.7 Å of both atoms' shortest: B–Sb 1.2 per nm² at 2.38 Å, Mg–Sb 3.7 per nm² at 2.78–3.03 Å, B–Ba 11.1 per nm² at 2.81–3.41 Å, Mg–Ba 5.0 per nm² at 3.28–3.49 Å", "structure": {"cell_A": [[9.064, 0.0, 0.0], [-4.532, 8.906, 0.0], [0.0, 0.0, 57.6]], "symbols": "Ba Ba Sb Ba Sb Sb Sb Ba Ba Ba Ba Sb Ba Sb Sb Sb Ba Ba Ba Ba Sb Ba Sb Sb Sb Ba Ba Ba Ba Sb Ba Sb Sb Sb Ba Ba Ba Ba Sb Ba Sb Sb Sb Ba Ba B Mg Mg B B B B B B B B B B B B B B Mg Mg B B Mg Mg B B B B B B B B B B B B B B Mg Mg B B Mg Mg B B B B B B B B B B B B B B Mg Mg B B Mg Mg B B B B B B B B B B B B B B Mg Mg B B Mg Mg B B B B B B B B B B B B B B Mg Mg B B Mg Mg B B B B B B B B B B B B B B Mg Mg B B Mg Mg B B B B B B B B B B B B B B Mg Mg B B Mg Mg B B B B B B B B B B B B B B Mg Mg B B Mg Mg B B B B B B B B B B B B B B Mg Mg B B Mg Mg B B B B B B B B B B B B B B Mg Mg B", "substrate_atoms": 45, "positions_from_the_learned_potential_A": [[1.31, 6.17, 6.96], [5.84, 2.75, 6.97], [3.6, 0.01, 7.35], [0.12, 0.01, 8.21], [-0.19, 3.47, 8.22], [4.34, 5.45, 8.22], [5.65, 0.0, 9.37], [2.87, 2.6, 9.81], [-1.65, 6.31, 9.8], [7.5, 2.56, 11.32], [2.97, 6.34, 11.32], [1.02, 0.0, 11.77], [4.53, 0.0, 12.79], [-0.0, 5.37, 12.79], [4.53, 3.54, 12.79], [8.04, 0.0, 13.82], [-2.99, 6.3, 14.31], [1.54, 2.6, 14.31], [1.54, 6.3, 15.84], [6.07, 2.6, 15.84], [3.51, 0.0, 16.32], [0.0, 0.0, 17.35], [0.0, 3.54, 17.35], [4.53, 5.37, 17.35], [5.56, 0.0, 18.38], [2.99, 2.6, 18.86], [-1.54, 6.3, 18.86], [7.52, 2.6, 20.39], [2.99, 6.3, 20.39], [1.02, 0.0, 20.87], [4.53, 0.0, 21.9], [-0.0, 5.37, 21.9], [4.53, 3.54, 21.9], [8.04, 0.0, 22.93], [-2.97, 6.36, 23.32], [1.57, 2.55, 23.35], [1.64, 6.29, 24.87], [6.1, 2.57, 24.94], [-1.06, 8.85, 25.16], [0.06, 0.08, 26.38], [0.48, 3.33, 26.56], [4.76, 5.6, 26.45], [0.63, 8.73, 27.39], [3.63, 3.09, 28.47], [-1.2, 5.7, 27.91], [6.31, 4.45, 50.45], [-0.49, 6.93, 50.51], [6.33, 2.16, 50.64], [4.04, 1.21, 49.78], [3.19, 4.85, 49.78], [4.89, 4.85, 49.78], [1.78, 7.65, 49.6], [1.77, 5.95, 49.38], [-1.37, 8.63, 49.29], [0.39, 8.63, 49.28], [7.19, 1.3, 48.59], [5.43, 1.31, 48.59], [4.04, 3.97, 48.43], [4.04, 2.29, 48.35], [-1.89, 5.08, 48.03], [5.44, 5.08, 48.03], [1.78, 8.72, 48.06], [-0.49, 7.29, 47.43], [6.31, 3.03, 47.14], [4.04, 5.02, 47.0], [1.77, 8.2, 46.39], [4.05, 1.26, 46.27], [1.77, 5.98, 45.9], [4.04, 4.42, 45.37], [-1.36, 8.13, 45.35], [0.38, 8.13, 45.35], [6.3, 1.99, 45.03], [6.3, 0.32, 44.9], [3.17, 2.95, 44.78], [4.91, 2.95, 44.78], [-1.89, 4.54, 44.18], [5.44, 4.54, 44.18], [-0.49, 7.17, 44.07], [4.04, 5.5, 43.93], [2.64, 8.25, 43.62], [0.9, 8.25, 43.62], [6.31, 3.07, 43.6], [4.04, 1.5, 43.06], [1.78, 6.23, 42.68], [-0.49, 8.16, 42.59], [6.31, 2.48, 41.96], [4.04, 4.41, 41.86], [6.31, 0.23, 41.48], [-0.49, 7.57, 40.95], [3.17, 2.38, 40.93], [4.91, 2.38, 40.93], [6.3, 5.14, 40.62], [6.3, 3.47, 40.48], [-1.36, 6.1, 40.36], [0.38, 6.09, 40.36], [2.64, 7.69, 39.77], [0.9, 7.69, 39.76], [4.04, 1.41, 39.65], [-0.49, 8.64, 39.51], [7.17, 2.49, 39.21], [5.44, 2.5, 39.2], [1.77, 6.22, 39.18], [4.04, 4.65, 38.64], [6.31, 0.47, 38.26], [4.04, 2.4, 38.17], [-2.76, 5.63, 37.54], [-0.49, 7.56, 37.44], [6.31, 3.38, 37.06], [4.04, 1.81, 36.53], [3.17, 5.53, 36.51], [4.91, 5.53, 36.51], [1.77, 8.29, 36.2], [1.77, 6.62, 36.06], [3.17, 0.34, 35.94], [4.91, 0.34, 35.94], [7.18, 1.93, 35.35], [5.44, 1.93, 35.34], [4.04, 4.56, 35.23], [4.04, 2.89, 35.09], [-1.89, 5.64, 34.79], [5.44, 5.64, 34.78], [6.31, 0.46, 34.76], [-0.53, 7.84, 34.21], [6.31, 3.63, 33.8], [4.05, 5.57, 33.75], [1.76, 8.78, 33.17], [4.03, 1.86, 32.91], [1.73, 6.54, 32.67], [4.05, 5.02, 32.1], [-1.37, 8.71, 32.05], [0.37, 8.7, 32.12], [6.29, 2.58, 31.7], [6.3, 0.89, 31.7], [3.17, 3.55, 31.49], [4.89, 3.55, 31.43], [-1.88, 5.14, 30.83], [5.42, 5.15, 30.81], [-0.49, 7.77, 30.79], [-0.49, 6.1, 30.67], [2.63, 8.81, 30.49], [0.93, 8.81, 30.45], [6.3, 3.69, 30.28], [6.6, 1.65, 29.18], [2.02, 6.87, 29.39], [4.11, 0.13, 29.47], [1.77, 4.45, 50.45], [4.04, 6.93, 50.51], [1.8, 2.16, 50.64], [-0.49, 1.21, 49.78], [-1.34, 4.85, 49.78], [0.36, 4.85, 49.78], [-2.76, 7.65, 49.6], [-2.76, 5.95, 49.38], [3.16, 8.63, 49.29], [-4.14, 8.63, 49.28], [2.65, 1.3, 48.59], [0.9, 1.31, 48.59], [-0.49, 3.97, 48.43], [-0.49, 2.29, 48.35], [2.65, 5.08, 48.03], [0.9, 5.08, 48.03], [-2.76, 8.72, 48.06], [4.04, 7.29, 47.43], [1.78, 3.03, 47.14], [-0.49, 5.02, 47.0], [-2.76, 8.2, 46.39], [-0.48, 1.26, 46.27], [-2.76, 5.98, 45.9], [-0.49, 4.42, 45.37], [3.17, 8.13, 45.35], [4.91, 8.13, 45.35], [1.77, 1.99, 45.03], [1.77, 0.32, 44.9], [-1.36, 2.95, 44.78], [0.38, 2.95, 44.78], [2.64, 4.54, 44.18], [0.9, 4.54, 44.18], [4.04, 7.17, 44.07], [-0.49, 5.5, 43.93], [-1.89, 8.25, 43.62], [-3.63, 8.25, 43.62], [1.77, 3.07, 43.6], [-0.49, 1.5, 43.06], [-2.76, 6.23, 42.68], [4.04, 8.16, 42.59], [1.77, 2.48, 41.96], [-0.49, 4.41, 41.86], [1.77, 0.23, 41.48], [4.04, 7.57, 40.95], [7.7, 2.38, 40.93], [0.38, 2.38, 40.93], [1.77, 5.14, 40.62], [1.77, 3.47, 40.48], [3.17, 6.1, 40.36], [4.91, 6.09, 40.36], [-1.89, 7.69, 39.77], [-3.63, 7.69, 39.76], [-0.49, 1.41, 39.65], [4.04, 8.64, 39.51], [2.64, 2.49, 39.21], [0.9, 2.5, 39.2], [-2.76, 6.22, 39.18], [-0.49, 4.65, 38.64], [1.78, 0.47, 38.26], [-0.49, 2.4, 38.17], [1.77, 5.63, 37.54], [4.04, 7.56, 37.44], [1.77, 3.38, 37.06], [-0.49, 1.81, 36.53], [-1.36, 5.53, 36.51], [0.38, 5.53, 36.51], [-2.76, 8.29, 36.2], [-2.76, 6.62, 36.06], [7.7, 0.34, 35.94], [0.38, 0.34, 35.94], [2.64, 1.93, 35.35], [0.9, 1.93, 35.34], [-0.49, 4.56, 35.23], [-0.49, 2.89, 35.09], [2.64, 5.64, 34.79], [0.9, 5.64, 34.78], [1.77, 0.46, 34.76], [4.06, 7.82, 34.22], [1.78, 3.62, 33.84], [-0.5, 5.56, 33.75], [-2.75, 8.78, 33.11], [-0.48, 1.87, 32.95], [-2.74, 6.53, 32.56], [-0.53, 5.0, 32.1], [3.17, 8.71, 32.16], [-4.14, 8.72, 32.11], [1.77, 2.57, 31.73], [1.77, 0.88, 31.62], [-1.36, 3.52, 31.4], [0.37, 3.54, 31.49], [2.62, 5.14, 30.94], [0.89, 5.16, 30.89], [4.01, 7.82, 30.84], [3.99, 6.1, 30.67], [-1.9, 8.86, 30.26], [-3.65, 8.88, 30.33], [1.76, 3.73, 30.46], [0.39, 2.27, 29.4], [5.09, 6.93, 28.97], [8.48, 0.12, 29.43]], "relaxed_positions_A": [[1.31, 6.17, 6.96], [5.84, 2.75, 6.97], [3.6, 0.01, 7.35], [0.12, 0.01, 8.21], [-0.19, 3.47, 8.22], [4.34, 5.45, 8.22], [5.65, 0.0, 9.37], [2.87, 2.6, 9.81], [-1.65, 6.31, 9.8], [7.5, 2.56, 11.32], [2.97, 6.34, 11.32], [1.02, 0.0, 11.77], [4.53, 0.0, 12.79], [0.0, 5.37, 12.79], [4.53, 3.54, 12.79], [8.04, 0.0, 13.82], [-2.99, 6.3, 14.31], [1.54, 2.6, 14.31], [1.54, 6.3, 15.84], [6.07, 2.6, 15.84], [3.51, 0.0, 16.32], [0.0, 0.0, 17.35], [0.0, 3.54, 17.35], [4.53, 5.37, 17.35], [5.56, 0.0, 18.38], [2.99, 2.6, 18.86], [-1.54, 6.3, 18.86], [7.52, 2.6, 20.39], [2.99, 6.3, 20.39], [1.02, 0.0, 20.87], [4.53, 0.0, 21.9], [0.0, 5.37, 21.9], [4.53, 3.54, 21.9], [8.04, 0.0, 22.93], [-2.97, 6.36, 23.3], [1.57, 2.56, 23.38], [1.59, 6.26, 24.94], [6.08, 2.57, 24.97], [-1.04, 8.83, 25.14], [0.13, 0.1, 26.37], [0.4, 3.39, 26.6], [4.73, 5.54, 26.32], [0.63, 8.72, 27.39], [3.6, 3.1, 28.48], [-1.37, 5.77, 28.03], [6.32, 4.44, 50.49], [-0.47, 6.92, 50.55], [6.35, 2.15, 50.68], [4.06, 1.2, 49.82], [3.21, 4.84, 49.82], [4.91, 4.84, 49.82], [1.79, 7.64, 49.64], [1.79, 5.94, 49.42], [-1.35, 8.62, 49.33], [0.41, 8.62, 49.32], [7.2, 1.29, 48.64], [5.45, 1.3, 48.64], [4.06, 3.96, 48.47], [4.06, 2.28, 48.39], [-1.87, 5.07, 48.07], [5.45, 5.07, 48.07], [1.79, 8.71, 48.1], [-0.47, 7.28, 47.48], [6.33, 3.03, 47.19], [4.06, 5.02, 47.04], [1.79, 8.19, 46.43], [4.07, 1.25, 46.31], [1.79, 5.98, 45.94], [4.06, 4.41, 45.41], [-1.34, 8.13, 45.39], [0.4, 8.13, 45.39], [6.32, 1.98, 45.08], [6.32, 0.31, 44.94], [3.19, 2.94, 44.82], [4.93, 2.94, 44.82], [-1.87, 4.53, 44.23], [5.45, 4.53, 44.22], [-0.47, 7.16, 44.11], [4.06, 5.49, 43.97], [2.66, 8.24, 43.66], [0.92, 8.24, 43.66], [6.32, 3.06, 43.64], [4.06, 1.49, 43.1], [1.79, 6.22, 42.72], [-0.47, 8.15, 42.63], [6.32, 2.47, 42.0], [4.06, 4.4, 41.9], [6.32, 0.22, 41.52], [-0.47, 7.56, 40.99], [3.19, 2.37, 40.97], [4.93, 2.37, 40.97], [6.32, 5.13, 40.66], [6.32, 3.46, 40.52], [-1.34, 6.09, 40.4], [0.39, 6.09, 40.4], [2.66, 7.68, 39.81], [0.92, 7.68, 39.8], [4.06, 1.4, 39.69], [-0.47, 8.64, 39.55], [7.19, 2.49, 39.25], [5.45, 2.49, 39.24], [1.79, 6.21, 39.22], [4.06, 4.64, 38.69], [6.33, 0.46, 38.31], [4.06, 2.39, 38.21], [-2.74, 5.62, 37.59], [-0.47, 7.55, 37.48], [6.32, 3.37, 37.1], [4.06, 1.8, 36.57], [3.19, 5.52, 36.55], [4.93, 5.52, 36.55], [1.79, 8.28, 36.24], [1.79, 6.61, 36.1], [3.19, 0.33, 35.99], [4.93, 0.33, 35.98], [7.19, 1.92, 35.39], [5.45, 1.92, 35.39], [4.06, 4.55, 35.28], [4.06, 2.88, 35.13], [-1.87, 5.63, 34.83], [5.45, 5.64, 34.83], [6.32, 0.45, 34.8], [-0.54, 7.86, 34.21], [6.32, 3.64, 33.86], [4.06, 5.59, 33.79], [1.79, 8.76, 33.22], [4.07, 1.88, 32.9], [1.76, 6.53, 32.72], [4.06, 5.03, 32.13], [-1.36, 8.73, 32.1], [0.4, 8.72, 32.17], [6.31, 2.6, 31.79], [6.33, 0.9, 31.77], [3.19, 3.55, 31.53], [4.91, 3.55, 31.46], [-1.86, 5.15, 30.92], [5.44, 5.15, 30.87], [-0.47, 7.8, 30.83], [-0.47, 6.11, 30.71], [2.64, 8.82, 30.52], [0.95, 8.85, 30.51], [6.34, 3.67, 30.35], [6.56, 1.68, 29.17], [1.72, 6.82, 29.56], [4.15, 0.17, 29.51], [1.79, 4.44, 50.49], [4.06, 6.92, 50.55], [1.82, 2.15, 50.68], [-0.47, 1.2, 49.82], [-1.32, 4.84, 49.82], [0.37, 4.84, 49.82], [-2.74, 7.64, 49.64], [-2.74, 5.94, 49.42], [3.18, 8.62, 49.33], [-4.12, 8.62, 49.32], [2.67, 1.29, 48.64], [0.92, 1.3, 48.64], [-0.47, 3.96, 48.47], [-0.47, 2.28, 48.39], [2.66, 5.07, 48.07], [0.92, 5.07, 48.07], [-2.74, 8.71, 48.1], [4.06, 7.28, 47.48], [1.8, 3.03, 47.19], [-0.47, 5.02, 47.04], [-2.74, 8.19, 46.43], [-0.46, 1.25, 46.31], [-2.74, 5.98, 45.94], [-0.47, 4.41, 45.41], [3.19, 8.13, 45.39], [4.93, 8.13, 45.39], [1.79, 1.98, 45.08], [1.79, 0.31, 44.94], [-1.34, 2.94, 44.82], [0.39, 2.94, 44.82], [2.66, 4.53, 44.23], [0.92, 4.53, 44.22], [4.06, 7.16, 44.11], [-0.47, 5.49, 43.97], [-1.87, 8.24, 43.66], [-3.61, 8.24, 43.66], [1.79, 3.06, 43.64], [-0.48, 1.49, 43.1], [-2.74, 6.22, 42.72], [4.06, 8.15, 42.63], [1.79, 2.47, 42.0], [-0.47, 4.4, 41.9], [1.79, 0.22, 41.52], [4.06, 7.56, 40.99], [7.72, 2.37, 40.97], [0.4, 2.37, 40.97], [1.79, 5.13, 40.66], [1.79, 3.46, 40.52], [3.19, 6.09, 40.4], [4.93, 6.09, 40.4], [-1.87, 7.68, 39.81], [-3.61, 7.68, 39.8], [-0.47, 1.4, 39.69], [4.06, 8.64, 39.55], [2.66, 2.49, 39.25], [0.92, 2.49, 39.24], [-2.74, 6.21, 39.22], [-0.48, 4.64, 38.69], [1.79, 0.46, 38.31], [-0.47, 2.39, 38.21], [1.79, 5.62, 37.59], [4.06, 7.55, 37.48], [1.79, 3.37, 37.1], [-0.47, 1.8, 36.57], [-1.34, 5.52, 36.55], [0.4, 5.52, 36.55], [-2.74, 8.28, 36.24], [-2.74, 6.61, 36.1], [7.72, 0.33, 35.99], [0.39, 0.33, 35.98], [2.66, 1.92, 35.39], [0.92, 1.92, 35.39], [-0.47, 4.55, 35.28], [-0.47, 2.88, 35.13], [2.66, 5.63, 34.83], [0.92, 5.64, 34.83], [1.79, 0.45, 34.8], [4.1, 7.84, 34.24], [1.79, 3.62, 33.89], [-0.48, 5.59, 33.8], [-2.74, 8.75, 33.16], [-0.49, 1.88, 32.96], [-2.74, 6.54, 32.56], [-0.5, 5.03, 32.17], [3.19, 8.73, 32.2], [-4.12, 8.73, 32.14], [1.79, 2.58, 31.83], [1.79, 0.89, 31.69], [-1.35, 3.55, 31.52], [0.38, 3.56, 31.6], [2.63, 5.15, 31.0], [0.9, 5.15, 31.01], [4.04, 7.84, 30.89], [4.0, 6.12, 30.74], [-1.86, 8.9, 30.33], [-3.61, 8.88, 30.36], [1.76, 3.72, 30.52], [0.33, 2.32, 29.44], [4.68, 6.81, 28.8], [8.52, 0.1, 29.46]], "largest_force_eV_per_A": 0.052}, "notes_on_the_results": {"warnings": ["The slab of MgB₄ carries a field, by which its levels are put 0.13 eV higher at the interface than in its middle. The values are less sure for that.", "Alone, the slab of MgB₄ has states deep in its gap, as a face that isn't fully reconstructed does. Its bare levels, the dipole and the work may therefore be far from a real surface's, and so may the line-up where the crystals hardly bond.", "In r²SCAN's narrower gaps the two crystals' bands overlap, so charge that passes between them may make the offsets too small.", "The joined cell has rearranged, moving an atom of Mg in MgB₄ by 2.6 Å, and another search could end elsewhere."]}, "run_times": ["structure search with the learned potential PET-MAD and D3 (245 atoms): 645 s on 16 vCPUs (Intel Xeon).", "r²SCAN+rVV10 potentials and edges of a bulk crystal in our DFT code, 2 runs (18 to 20 atoms): 4 to 13 s each on 16 vCPUs (AMD EPYC).", "HSE06 band edges of a bulk crystal in our DFT code, 2 runs (18 to 20 atoms): 6 to 25 s each on 16 vCPUs (AMD EPYC).", "r²SCAN+rVV10 relaxation of a slab in our DFT code, 3 runs (45 to 245 atoms): 26 to 680 s each on 16 vCPUs (AMD EPYC, Intel Xeon).", "r²SCAN+rVV10 single point of a slab in our DFT code, 3 runs (45 to 245 atoms): 117 to 526 s each on 16 vCPUs (AMD EPYC, Intel Xeon)."]}